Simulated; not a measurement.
{"property": "local vibrational modes of a defect", "host": "wurtzite AlN", "formula": "AlN", "defect": "Ga on a site of Al paired with an interstitial N", "symbol": "Ga_Al–N_i", "charge": "+3", "space_group_of_the_host": "P6_3mc", "series": ["Local modes of an interstitial N paired with another defect, in wurtzite AlN", "Local modes of Ga_Al–N_i in wurtzite AlN, by charge", "Local modes of Ga_Al–N_i(+3) across hosts"], "method": "Every value is calculated by DFT, and not measured, in the plane-wave PAW program VASP 6.6.1, and is in the meta-GGA r²SCAN unless it's under another method's name. The cell has 72 sites, on the lattice of r²SCAN in our DFT code, with one mean-value k-point, a cutoff of 500 eV and the PAW files Al, Ga_d_GW and N_GW_new. Its charge has a uniform background, and its forces no correction for that. Each run began with a rough one in PBEsol, from neutral atoms, whose mismatch in charge can set off a BRMIX warning there. The form and spin that it starts from were the lowest at this charge in HSE06, in a search of many sites, shapes and spins in our DFT code, on an earlier build, in which this charge is stable for some Fermi levels. That leaves out states whose carrier spreads into the host's bands. Such a search misses a lower form in about 4% of cases. r²SCAN relaxed that start, and moved the light atom (N#1) by ±0.02 Å along three axes. The other force constants began as the perfect supercell's in r²SCAN, with guessed springs for new bonds. Those that a local mode needs were then calculated, by further moves along it, until at least 95% of it lay along calculated moves. That analysis is by our own code. To compare methods, the screened hybrid HSE06 and the GGAs PBEsol and RPBE were each set to relax the defect in that cell, and to move it there along the highest of those modes, up to three (only the highest of a degenerate set), allowing for a small change in their shape. All keep that one lattice. Each method's own would change its values. There is no dispersion term, spin–orbit coupling, temperature or zero-point expansion of the lattice.", "lab_check": "For modes of heavier atoms, r²SCAN passed a check against 45 measured lines in semiconductors, with none in an oxide. It found no mode for one. Its harmonic values of the rest were 2.0% off on average and 9% at worst, and its changes between defects in one host were 8% off, with the right sign in 269 of the 270 that were over 3%. HSE06 was about 2% off, and PBEsol and RPBE 3 to 4% too low. Over both H and heavier atoms, 45 isotope shifts were 4.6% off. Most of the measured lines were read in abstracts, reviews and tables, and no mode in a gap of the host's bands was among them.", "known_error": "In 95 defects in oxides, nitrides and other crystals with wide gaps, a cell of about twice this size changed local modes by 0.5% on average and 2.6% at most, but for one that relaxed otherwise. A 2×2×2 k-mesh changed those of about 120 defects by 0.2% on average and 3% at most. Harder PAW files at 950 eV changed 115 defects' modes by 0.5% on average and 7% at most. Moving every atom changed three defects' by at most 0.2%. A mode near a band's edge can count as local in one cell and not in another, and one can be missed if it's weakly localised, above all in a gap, or if it lies mostly on a displaced neighbour. Under 1,000 cm⁻¹ HSE06's values, which come from its forces, are now and then rough. ", "definitions": "A local mode here lies outside the perfect crystal's phonon bands (over 1% above their top, or in a gap and 2.5% clear of them), and has at least 30% of its kinetic energy on the light atoms and their neighbours. The defect's other atoms may have modes of their own, which are given apart, and only where they were calculated and lie over 2% above the bands. The point group is that of the atoms within about 3 Å of the defect, to 0.05 Å. Modes that it makes degenerate are given as one, at their mean, since the cell's shape and its k-points can split them, and can lower the point group too. Wavenumbers are harmonic unless they're called anharmonic, and are for each element's commonest isotope. Whether a mode shows in infrared absorption or Raman scattering isn't calculated. A light atom's force constants and own wavenumbers are with every other atom held, along its three principal axes, and aren't lines of a spectrum. Its quartiles are those of the wavenumbers among which its kinetic energy along that axis is shared once all atoms move. Inside the host's bands these are rough, since they rest mostly on the perfect crystal's force constants, and are no sharp lines. A small v is a vacancy.", "notes": ["In the search this charge was not stable in r²SCAN, so it may not occur in equilibrium.", "In the search r²SCAN preferred a somewhat different structure, so in r²SCAN this one may be metastable."], "structure_in_r²SCAN": {"shape": "One Ga lies 0.50 Å from a 4-fold site of Al, with 4 N at 1.86 to 2.41 Å. One N lies 0.78 Å from a 4-fold site of N, with 1 N at 1.13 Å and 1 Al at 2.27 Å. Those two atoms are 2.41 Å apart. Of the host's other atoms, these have drawn together: Al–N from 3.08 to 2.15 Å. Of the host's other atoms, these have drawn apart: Al–N from 1.89 to 2.48 Å and Al–N from 1.90 to 2.78 Å.", "point_group": "C1", "atoms_Å": {"N#1": "0.000 0.000 0.000", "N#2": "-0.873 0.432 0.565", "Al#3": "-0.508 0.313 -2.189", "Ga#4": "1.442 1.444 1.280"}, "largest_force_left_eV/Å": 0.006}, "electrons_in_r²SCAN": {"net_spin_μB": 0, "least_gap_within_one_spin_at_the_k_point_eV": 1.78, "energies_of_other_net_spins_above_it_unrelaxed_eV": {"2 μB": 2.24}}, "top_of_the_host's_phonon_bands_in_r²SCAN": "898 cm⁻¹, from the force constants of a perfect cell of 160 sites. Those lack the long-range field of the longest longitudinal optical waves, which may lie higher, or in a gap. Without that field a gap among the optical bands can also close, and a mode in it then isn't listed.", "local_modes": [{"r²SCAN_wavenumber_cm⁻¹": 2147, "degeneracy": 1, "lies": "139% above the host's phonon bands", "motion": "It mainly stretches N#2–N#1.", "shares_of_its_kinetic_energy": {"N#2": 0.52, "N#1": 0.48}, "moves_for_a_longest_of_1": {"N#1": "0.74 -0.37 -0.48", "N#2": "-0.78 0.39 0.49"}, "changes_of_bonds_with_those_moves": {"N#1–N#2": 1.96, "N#1–Al#3": -0.23}, "direction_of_N#1's_move": "60° from the c axis", "isotopes_in_r²SCAN": [{"change": "¹⁵N in place of ¹⁴N at N#1", "wavenumber_cm⁻¹": 2112, "shift_cm⁻¹": -34.2}, {"change": "¹⁵N in place of ¹⁴N at N#2", "wavenumber_cm⁻¹": 2109, "shift_cm⁻¹": -37.5}], "by_method_cm⁻¹": {"r²SCAN": 2147, "HSE06": 2335, "PBEsol": 2044, "RPBE": 2035}, "methods'_range_as_%_of_their_mean": 14.0}], "light_atoms_in_r²SCAN": [{"atom": "N#1", "neighbours_Å": {"N#2": 1.126, "Al#3": 2.269}, "angle_between_them_°": 105, "principal_axes": [{"axis": "-0.78 0.38 0.50", "force_constant_eV/Å²": 115.7, "own_wavenumber_cm⁻¹": 1499, "quartiles_cm⁻¹": [240, 540, 2150]}, {"axis": "0.24 -0.56 0.80", "force_constant_eV/Å²": 4.82, "own_wavenumber_cm⁻¹": 306, "quartiles_cm⁻¹": [260, 310, 330]}, {"axis": "0.58 0.74 0.34", "force_constant_eV/Å²": 4.2, "own_wavenumber_cm⁻¹": 286, "quartiles_cm⁻¹": [270, 280, 290]}]}], "bonds_by_method_Å": {"N#1–N#2": {"r²SCAN": 1.126, "HSE06": 1.109, "PBEsol": 1.141, "RPBE": 1.143}}, "host_crystal": {"primitive_cell_Å": ["3.1071 0.0000 0.0000", "-1.5536 2.6908 0.0000", "0.0000 0.0000 4.9789"], "supercell_matrices": {"72 sites": [[-3, -1, -1], [3, 1, -1], [0, -3, 1]]}}, "run_times": ["r²SCAN relaxation, force constants and local modes, in VASP, in the small cell (73 atoms): 1,173 s on 16 vCPUs (Intel Xeon).", "HSE06 relaxation and displacements, in VASP, in the small cell (73 atoms): 959 s on 16 vCPUs (Intel Xeon).", "PBEsol relaxation and displacements, in VASP, in the small cell (73 atoms): 350 s on 16 vCPUs (Intel Xeon).", "RPBE relaxation and displacements, in VASP, in the small cell (73 atoms): 300 s on 16 vCPUs (AMD EPYC).", "r²SCAN single point at another spin, in VASP, in the small cell (73 atoms): 123 s on 16 vCPUs (Intel Xeon)."]}